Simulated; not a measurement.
{"formula": "KAtCl4", "space_group": "I4/mcm", "property": "orbital make-up of the electronic states", "method": {"name": "r²SCAN+rVV10, with Löwdin's projections of the states", "program": "our DFT code", "known_error": "In our tests on 61 crystals, our DFT code and VASP agreed within 0.05 eV on a centre and 1 point on a share nine times in ten, but another choice of orbitals often changes a share by 10 to 60% of itself, and typically moves a centre by 0.1 eV, or by 0.3 for an early metal's d and 0.7 for a metal's p."}, "notes": ["Our DFT code projects the states on free atoms' orbitals, made orthogonal by Löwdin's method, and our own script averages over energy, so counts and shares are approximate.", "A shell's centre is the mean energy of the middle 80% of its filled states, over all its element's atoms, and its marks are the means around their 10% and 90% points. Its count includes its share of the bonds, so a formally empty shell has one too.", "Energies are from the valence-band top, and states are counted down to −17 eV. A shell may have gaps between its marks, so its centre is a mean and needn't be a level. Weight in a distant band can pull a mark far out, and the centre too.", "The shares of the highest filled and the lowest empty state are means over any states that are degenerate with them. Those within 0.3 eV can differ, since a flatter band nearby can outweigh that state.", "The rest of the states lies in shells that aren't named, such as most elements' outer s, or in no orbital, as between the atoms. Most metals' empty p shells aren't projected on, so their neighbours' counts and shares take in part of that weight.", "These states are calculated without spin–orbit coupling, which would split At 6p.", "The remaining notes are on the crystal's structure and ground state.", "Rough estimates, from structures that learned potentials relaxed, put some other structures of this formula higher, and DFT didn't calculate them.", "Nearly all the compounds of At from which the hull is built are copies of like elements' compounds, so a missing competing phase is likelier than usual.", "Spin–orbit coupling, left out unless a result names it, is strong in At. In our r²SCAN tests it raised four astatides' formation energies by 0.2 eV per At atom, lowered KAtF₄'s by as much, and narrowed the astatides' gaps by up to 0.9 eV.", "The gap of a halide in r²SCAN+rVV10 is typically 25 to 35% too narrow, by our tests."], "values": {"filled_shells": {"K 3p": {"electrons_per_atom": 6.0, "centre_eV": -11.64, "lower_mark_eV": -11.7, "upper_mark_eV": -11.6}, "At 6p": {"electrons_per_atom": 3.8, "centre_eV": null, "lower_mark_eV": null, "upper_mark_eV": 0.0}, "Cl 3p": {"electrons_per_atom": 5.5, "centre_eV": -1.82, "lower_mark_eV": -4.0, "upper_mark_eV": -0.9}}, "shares_within_0.3_eV_of_the_valence_band_top_percent": {"At 6p": 54, "Cl 3p": 45, "the rest": 1}, "shares_within_0.3_eV_of_the_conduction_band_bottom_percent": {"At 6p": 52, "Cl 3p": 39, "the rest": 9}, "shares_of_the_highest_filled_state_percent": {"At 6p": 53, "Cl 3p": 46, "the rest": 1}, "shares_of_the_lowest_empty_state_percent": {"At 6p": 50, "Cl 3p": 36, "the rest": 14}}, "structure": {"cell": {"a": 7.473, "c": 13.558}, "sites": [["K", "4a", 0, 0, 0.25], ["At", "4d", 0, 0.5, 0], ["Cl", "16l", 0.174, 0.674, 0.134]], "relaxed_in": "r²SCAN+rVV10", "starting_structure": "a guess, made by putting other elements into another crystal's structure, with its cell estimated from like compounds, by learned potentials and a fit to DFT's volumes"}, "ground_state": {"method": "r²SCAN+rVV10", "program": "our DFT code", "energy_above_hull_meV_per_atom": 0, "magnetic_order": "none"}, "notes_on_the_results": {"notes": ["Part of At 6p lies far down, among the s bands, which pull its lower mark down to −8.5 eV, and can pull its centre too, which comes out at −3.11 eV, so neither is given as a value.", "The highest energy at which K 3p holds most of the states is −11.50 eV, and the next band begins 6.40 eV above that."]}, "run_times": {"this_property": ["Our DFT code, r²SCAN+rVV10 single point with density of states (12 atoms, 4×4×4 k-mesh, 9×9×9 k-mesh for the density of states): 26 s on 16 vCPUs (Intel Xeon)."]}}